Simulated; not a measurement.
{"material": "I4/mcm Pt₃Ge(112) on P-4m2 Si₃Ge(112) [diamond structure (110)]", "family": "metals on semiconductors and insulators", "design": {"substrate": "Si3Ge", "film": "Pt3Ge", "fit": 1}, "method": "One abrupt interface between two stoichiometric slabs in vacuum, at 0 K, with the film strained to the substrate. Indices are on the axes of each space group's standard setting. Each crystal was relaxed beforehand in r²SCAN+rVV10 in VASP. The learned potential PET-MAD ranked its faces and endings, and with D3 chose the arrangement, and but for magnetic metals and some other magnets set the film's thinning and inner displacements and each slab's far face, which DFT holds as they are. r²SCAN+rVV10 in our DFT code (PAW, 480 eV, dipole correction) relaxed up to 6 Å on each side of the interface, and the same atoms of each slab alone, for up to three pairs of endings. The values are those of the pair with the highest work of separation less the cost of its two cuts, which is the potential's less what the bare slabs gain in DFT. Band edges are those of the unstrained bulk crystals in HSE06, plus any spin–orbit shift from r²SCAN in VASP, lined up by the atoms' potentials in each slab's middle, and followed to the interface along any field there.", "check_against_measurements": {"summary": "The barriers were compared with published measurements on 249 pairs, whatever face was measured and with a pair's two barriers related by its measured gap, and were 0.45 eV off for electrons and 0.53 for holes (root mean square), with the largest misses on wide gaps. Their differences between two substrates under one metal beat predicting none, though for electrons only narrowly without the gaps of over 5 eV, but those between two metals on one substrate didn't: they were 0.44 eV off against 0.38, though 70% of those measured at 0.2 eV or more had the right sign. The works were compared with those of 62 pairs, mostly from liquid drops on ceramics or glass and then raised by 28% (the median by which the solid metals' calculated surface energies exceed their liquids' measured surface tensions), and were 0.76 J/m² too high on average, most of all on nitrides, SiC and diamond, and their differences were worse than predicting none (1.04 against 0.54 J/m²). The dipole is unchecked. Where two metals' barriers were calculated to differ by 0.65 eV or more, the measured difference was typically a third of that, so a ranking of metals is the calculation's, and may not hold in real contacts. The 25 electron barriers that were calculated at 0.6 eV or less, with 1.5 eV or more for holes, were 0.5 eV too low on average. About a fifth of the library was added after this comparison: most of its magnets, ordered alloys and semimetals, every crystal of over 24 atoms, and those with Pr, Nd or a noble gas. Eleven electron barriers with those metals, seven of them Cr's, were then 0.77 eV off, or 0.43 without Cr on BN, which was 2.2 eV too low. Three more were stopped unfinished.", "properties": {"electron barrier": {"bar": "missed, with an error in a change of substrate of 0.63 eV, against a bar of 0.40 and 1.31 for predicting no change", "least_change_taken_as_resolved": "0.65 eV"}, "hole barrier": {"bar": "missed, with an error in a change of substrate of 0.80 eV, against a bar of 0.40 and 1.71 for predicting no change", "least_change_taken_as_resolved": "0.8 eV"}}, "failed": {"a barrier's change between two metals on one substrate": "an error of 0.44 eV, against a bar of 0.40 and 0.38 for predicting no change", "work of separation": "an error in a change of 1.04 J/m², against a bar of 0.45 and 0.54 for predicting no change"}}, "known_limit": "Against measurements of liquid metals on crystals with a gap, this method's works of separation did worse than predicting no change. They are those of ideal, clean faces, and can be many times the measured ones, above all on diamond, SiC and nitrides.", "warnings": ["Si₃Ge is a small ordered cell, which stands for a crystal whose mixed atoms are usually disordered. Its gap and band edges may differ from a random one's by a few tenths of an eV.", "Nothing tests how far the two crystals would react in time, or whether this interface could be grown. Other faces, endings or oxygen contents can give very different values."], "caution": "Some of these results are doubtful; see the notes after them.", "substrate": {"formula": "Si3Ge", "space_group": "P-4m2", "lattice_lengths_A": [3.868, 3.868, 5.496], "face": "(112)", "cells_in_the_ending": 1, "outer_planes_before_relaxing": "Si₃Ge, Si₃Ge at 2.0 Å", "on_the_relaxed_bare_face": "each element's outermost atom lies at a depth of 0.0 Å for Ge and 0.3 Å for Si", "hse06_gap_eV": 0.82, "r2scan_rvv10_gap_without_spin_orbit_coupling_eV": 0.47, "spin_orbit_coupling_included": true, "bare_ionisation_energy_eV": 5.25, "bare_electron_affinity_eV": 4.43}, "film": {"formula": "Pt3Ge", "space_group": "I4/mcm", "lattice_lengths_A": [5.519, 5.519, 7.98], "face": "(112)", "cells_in_the_ending": 1, "outer_planes_before_relaxing": "Ge, Pt at 0.3 Å, Pt₄ at 1.4 Å, Pt at 2.5 Å (the cut goes through a plane of Ge₂, and leaves it partly filled, with Ge)", "on_the_relaxed_bare_face": "each element's outermost atom lies at a depth of 0.0 Å for Ge and 0.6 Å for Pt", "note": "The lattice lengths are the unstrained crystal's, and the bare levels the strained film's.", "bare_work_function_eV": 5.18}, "fit": "1 cell of Pt₃Ge(112) on 1 of Si₃Ge(112), with [11-1] along [1-10], in 42.4 Å² and 92 atoms; the film is strained by −0.7% and −2.0% in the plane and +2.9% along its normal", "values": {"electron_barrier_eV": 0.37, "hole_barrier_eV": 0.45, "work_of_separation_J_per_m2": 3.29, "shortest_distance_across_A": 2.33, "interface_dipole_eV": 0.38}, "standard_errors": {}, "definitions": {"electron_barrier_eV": "The substrate's conduction edge less the Fermi level.", "hole_barrier_eV": "The Fermi level less the substrate's valence edge.", "work_of_separation_J_per_m2": "The energy to part the interface into two relaxed slabs, with the film still strained.", "shortest_distance_across_A": "The shortest distance between an atom of the substrate and one of the film.", "interface_dipole_eV": "How far joining raises the film's levels against the substrate's, from where a common vacuum level puts them."}, "search": ["the learned potential PET-MAD, with D3's dispersion, relaxed 64 placings of 3 pairs of endings, and has a work of separation of 3.39 J/m² for this one", "Si₃Ge ends, before relaxing and in one cell of its face, in Si₃Ge, Si₃Ge at 2.0 Å", "Pt₃Ge ends, before relaxing and in one cell of its face, in Ge, Pt at 0.3 Å, Pt₄ at 1.4 Å, Pt at 2.5 Å (the cut goes through a plane of Ge₂, and leaves it partly filled, with Ge)", "Si₃Ge's indices are on its ordered cell's axes, and its (112) is the (110) face of its parent diamond structure", "the far face of Si₃Ge, away from the interface, is capped with hydrogen, which the count of atoms includes"], "other_endings": ["in the same DFT with Pt₃Ge ending in Pt₂, Pt at 1.1 Å, Ge₂ at 1.4 Å, Pt at 1.7 Å (the cut goes through a plane of Pt₄, and leaves it partly filled, with Pt₂), which ranks 0.25 J/m² behind: electron barrier 0.60 eV, hole barrier 0.23 eV, dipole +0.06 eV and work of separation 3.04 J/m², with a bare work function of 5.08 eV for Pt₃Ge and Pt–Si nearest across (its joined cell's furthest atom, of Ge, moved 0.85 Å; less sure, for states deep in a bare slab's gap and a slab that may have changed form)", "in the same DFT with Pt₃Ge ending in Ge₂, Pt at 0.3 Å, Pt₄ at 1.4 Å, Pt at 2.5 Å, which ranks 1.01 J/m² behind: electron barrier 0.55 eV, hole barrier 0.27 eV, dipole −0.05 eV and work of separation 2.39 J/m², with a bare work function of 4.93 eV for Pt₃Ge and Ge–Si nearest across (its joined cell's furthest atom, of Ge, moved 0.92 Å; less sure, for states deep in a bare slab's gap)"], "bonding": "shortest distance across 2.33 Å (Pt–Si, the film's atom first); contacts within 1.17 times their covalent radii and 0.7 Å of both atoms' shortest: Pt–Si 25.9 per nm² at 2.33–2.57 Å, Ge–Ge 2.4 per nm² at 2.43 Å, Pt–Ge 2.4 per nm² at 2.81 Å", "structure": {"cell_A": [[5.47, 0.0, 0.0], [0.0, 7.754, 0.0], [0.0, 0.0, 51.2]], "symbols": "Si Ge Si Si Si Ge Si Si Si Ge Si Si Si Ge Si Si Si Ge Si Si Si Ge Si Si Si Ge Si Si Si Ge Si Si Si Ge Si Si Si Ge Si Si Si Ge Si Si Si Ge Si Si H H H H Ge Pt Pt Pt Pt Pt Pt Ge Ge Pt Pt Pt Pt Pt Pt Ge Ge Pt Pt Pt Pt Pt Pt Ge Ge Pt Pt Pt Pt Pt Pt Ge Ge Pt Pt Pt Pt Pt Pt Ge", "substrate_atoms": 52, "positions_from_the_learned_potential_A": [[1.41, 3.8, 8.08], [2.72, 5.78, 8.09], [2.72, 1.87, 8.11], [1.35, 7.72, 8.11], [4.11, 1.85, 10.0], [0.01, 3.82, 10.0], [5.47, 7.69, 10.02], [4.1, 5.77, 10.03], [1.37, 7.66, 11.93], [2.73, 1.87, 11.95], [2.74, 5.75, 11.95], [1.37, 3.84, 11.97], [4.1, 5.72, 13.86], [0.0, 7.68, 13.88], [0.0, 3.8, 13.88], [4.1, 1.89, 13.9], [1.37, 3.79, 15.8], [2.74, 5.75, 15.82], [2.74, 1.88, 15.82], [1.37, 7.71, 15.84], [4.1, 1.86, 17.74], [0.0, 3.82, 17.76], [0.0, 7.7, 17.76], [4.1, 5.78, 17.78], [1.37, 7.69, 19.68], [2.74, 1.89, 19.7], [2.74, 5.77, 19.7], [1.37, 3.85, 19.72], [4.1, 5.76, 21.62], [0.0, 7.72, 21.64], [0.0, 3.84, 21.64], [4.1, 1.92, 21.66], [1.37, 3.83, 23.56], [2.74, 5.79, 23.58], [2.74, 1.91, 23.58], [1.37, 7.75, 23.6], [4.09, 1.88, 25.5], [5.41, 3.85, 25.47], [0.01, 7.72, 25.49], [4.09, 5.81, 25.57], [1.47, 7.69, 27.32], [2.74, 1.96, 27.47], [2.74, 5.71, 27.49], [1.23, 3.87, 27.48], [4.21, 5.86, 29.66], [5.41, 0.01, 29.04], [0.3, 3.9, 29.7], [4.21, 1.95, 29.59], [0.53, 3.8, 6.87], [3.62, 5.8, 6.85], [3.58, 1.84, 6.88], [0.48, 7.72, 6.89], [4.48, 0.03, 44.35], [1.63, 3.9, 43.67], [0.17, 6.0, 43.12], [0.17, 1.8, 43.11], [2.9, 6.28, 43.15], [2.9, 1.52, 43.15], [4.01, 3.9, 42.25], [1.7, 3.9, 41.33], [1.48, 0.02, 41.76], [4.48, 0.02, 41.36], [2.67, 1.84, 40.27], [2.67, 5.96, 40.27], [5.4, 2.46, 40.3], [5.39, 5.34, 40.3], [0.9, 0.02, 39.08], [3.96, 0.02, 38.96], [4.24, 3.9, 38.67], [1.81, 3.9, 38.58], [5.44, 5.74, 37.38], [5.44, 2.06, 37.38], [2.7, 6.31, 37.38], [2.7, 1.49, 37.38], [3.59, 3.9, 36.17], [1.16, 3.9, 36.07], [1.43, 0.02, 35.85], [4.52, 0.02, 35.77], [2.7, 1.68, 34.52], [2.69, 6.13, 34.51], [5.38, 2.4, 34.53], [5.38, 5.4, 34.53], [0.57, 0.02, 33.24], [3.69, 0.05, 32.92], [4.21, 3.89, 32.92], [1.85, 3.9, 33.23], [0.19, 5.45, 31.61], [0.2, 2.35, 31.58], [2.87, 5.89, 31.55], [2.89, 1.96, 31.5], [2.88, 3.95, 29.3], [1.44, 0.05, 30.95]], "relaxed_positions_A": [[1.41, 3.8, 8.08], [2.72, 5.78, 8.09], [2.72, 1.87, 8.11], [1.35, 7.72, 8.11], [4.11, 1.85, 10.0], [0.01, 3.82, 10.0], [5.47, 7.69, 10.02], [4.1, 5.77, 10.03], [1.37, 7.66, 11.93], [2.73, 1.87, 11.95], [2.74, 5.75, 11.95], [1.37, 3.84, 11.97], [4.1, 5.72, 13.86], [0.0, 7.68, 13.88], [0.0, 3.8, 13.88], [4.1, 1.89, 13.9], [1.37, 3.79, 15.8], [2.74, 5.75, 15.82], [2.74, 1.88, 15.82], [1.37, 7.71, 15.84], [4.1, 1.86, 17.74], [0.0, 3.82, 17.76], [0.0, 7.7, 17.76], [4.1, 5.78, 17.78], [1.37, 7.69, 19.68], [2.74, 1.89, 19.7], [2.74, 5.77, 19.7], [1.37, 3.85, 19.72], [4.1, 5.76, 21.62], [0.0, 7.72, 21.64], [0.0, 3.84, 21.64], [4.1, 1.92, 21.66], [1.37, 3.83, 23.56], [2.74, 5.79, 23.58], [2.74, 1.91, 23.58], [1.37, 7.75, 23.6], [4.1, 1.88, 25.51], [5.42, 3.84, 25.48], [0.01, 7.71, 25.49], [4.09, 5.8, 25.57], [1.47, 7.67, 27.34], [2.72, 1.95, 27.46], [2.75, 5.7, 27.5], [1.24, 3.86, 27.47], [4.19, 5.87, 29.64], [5.38, 0.04, 29.04], [0.26, 3.91, 29.71], [4.17, 1.99, 29.56], [0.53, 3.8, 6.87], [3.62, 5.8, 6.85], [3.58, 1.84, 6.88], [0.48, 7.72, 6.89], [4.51, 0.04, 44.36], [1.66, 3.91, 43.68], [0.2, 6.01, 43.13], [0.2, 1.82, 43.12], [2.94, 6.29, 43.16], [2.94, 1.54, 43.16], [4.04, 3.91, 42.26], [1.74, 3.91, 41.33], [1.51, 0.03, 41.77], [4.52, 0.04, 41.37], [2.71, 1.85, 40.28], [2.71, 5.97, 40.28], [5.43, 2.47, 40.31], [5.43, 5.36, 40.31], [0.93, 0.03, 39.09], [3.99, 0.03, 38.97], [4.27, 3.91, 38.68], [1.84, 3.91, 38.59], [5.47, 5.75, 37.39], [5.47, 2.07, 37.39], [2.73, 6.32, 37.39], [2.73, 1.5, 37.39], [3.62, 3.91, 36.18], [1.2, 3.91, 36.06], [1.46, 0.03, 35.85], [4.55, 0.03, 35.78], [2.72, 1.71, 34.53], [2.72, 6.12, 34.53], [5.43, 2.38, 34.54], [5.42, 5.44, 34.54], [0.55, 0.03, 33.24], [3.66, 0.07, 32.88], [4.21, 3.91, 33.0], [1.84, 3.91, 33.17], [0.15, 5.46, 31.63], [0.16, 2.37, 31.61], [2.85, 5.91, 31.55], [2.86, 1.98, 31.48], [2.76, 3.98, 29.41], [1.43, 0.06, 30.94]], "largest_force_eV_per_A": 0.018}, "notes_on_the_results": {"warnings": ["Alone, the slab of Si₃Ge has states deep in its gap, as a face that isn't fully reconstructed does. Its bare levels, the dipole and the work may therefore be far from a real surface's, and so may the line-up where the crystals hardly bond.", "The joined cell has rearranged, moving an atom of Pt in Pt₃Ge by 1.3 Å, and another search could end elsewhere.", "The crystals have begun to react or mix, and the values include that. These atoms have lost at least half of their shortest bonds to their own crystal, and are bonded to the other: 1 Pt of Pt₃Ge (from Pt to Si).", "In the joined cell, through much of the slab of Pt₃Ge, some distances between neighbours have changed by about 0.5 Å beyond any strain, so it may no longer have the structure that is named."]}, "run_times": ["structure search with the learned potential PET-MAD and D3 (92 atoms): 313 s on 16 vCPUs (AMD EPYC).", "r²SCAN+rVV10 potentials and edges of a bulk crystal in our DFT code (4 atoms): 4 s on 16 vCPUs (AMD EPYC).", "HSE06 band edges of a bulk crystal in our DFT code (4 atoms): 7 s on 16 vCPUs (AMD EPYC).", "r²SCAN+rVV10 relaxation of a slab in our DFT code, 7 runs (40 to 92 atoms): 64 to 301 s each on 16 vCPUs (AMD EPYC, Intel Xeon).", "r²SCAN+rVV10 single point of a slab in our DFT code, 7 runs (40 to 92 atoms): 46 to 316 s each on 16 vCPUs (Intel Xeon)."]}